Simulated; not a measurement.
{"material": "P6₃/m Ba₄Ta₂O₉(0001) on I-42m Cu₂HgSiTe₄(103)", "family": "junctions of semiconductors and insulators", "design": {"substrate": "Cu2HgSiTe4", "film": "Ba4Ta2O9", "fit": 1}, "method": "One abrupt interface between two stoichiometric slabs in vacuum, at 0 K, with the film strained to the substrate. Indices are on the axes of each space group's standard setting. Each crystal was relaxed beforehand in r²SCAN+rVV10 in VASP. The learned potential PET-MAD ranked its faces and endings, and with D3 chose the arrangement, and but for magnetic metals and some other magnets set the film's thinning and inner displacements and each slab's far face, which DFT holds as they are. r²SCAN+rVV10 in our DFT code (PAW, 480 eV, dipole correction) relaxed up to 6 Å on each side of the interface, and the same atoms of each slab alone, for up to three pairs of endings. The values are those of the pair with the highest work of separation less the cost of its two cuts, which is the potential's less what the bare slabs gain in DFT. Band edges are those of the unstrained bulk crystals in HSE06, plus any spin–orbit shift from r²SCAN in VASP, lined up by the atoms' potentials in each slab's middle, and followed to the interface along any field there.", "check_against_measurements": {"summary": "The valence offsets were compared with published measurements on 103 pairs, whatever face was measured, and the conduction offsets on 40, many of them derived from measured gaps. They were 0.91 and 0.93 eV off (root mean square). Half of the valence offsets were within 0.38 eV, but 19 missed by over 1 eV, and the worst by 3.9 eV. Sorted afterwards, those with a face that is said to be made neutral by a partly filled plane, or with a warning of a field, did no better than predicting no change, and those with a gap of over 6 eV were about 1.2 eV off. The work and the dipole are unchecked. About a fifth of the library was added after this comparison: most of its magnets, ordered alloys and semimetals, every crystal of over 24 atoms, and those with Pr, Nd or a noble gas.", "properties": {"valence offset": {"bar": "missed, with a mean error in a change of 0.92 eV, against a bar of 0.35 and 1.76 for predicting no change", "least_change_taken_as_resolved": "0.95 eV"}, "conduction offset": {"bar": "missed, with a mean error in a change of 0.70 eV, against a bar of 0.35 and 1.42 for predicting no change", "least_change_taken_as_resolved": "0.95 eV"}}}, "known_limit": "Our DFT code often warns that a k-mesh, which is shifted off Γ, lacks the crystal's symmetry. For 107 bulk crystals with that warning, the HSE06 gaps were within 0.1 eV of VASP's. Its effect on the slabs is untested.", "warnings": ["Spin–orbit coupling may close or invert Cu₂HgSiTe₄'s gap, which these edges don't allow for, so they may be out by a few tenths of an eV.", "Only those faces of Ba₄Ta₂O₉ that have small cells were tried, so it may have one of lower energy.", "Nothing tests how far the two crystals would react in time, or whether this interface could be grown. Other faces, endings or oxygen contents can give very different values."], "caution": "Some of these results are doubtful; see the notes after them.", "substrate": {"formula": "Cu2HgSiTe4", "space_group": "I-42m", "lattice_lengths_A": [6.121, 6.121, 11.793], "face": "(103)", "cells_in_the_ending": 1, "outer_planes_before_relaxing": "Te, Si at 0.6 Å, CuTe at 1.3 Å, Te at 1.8 Å", "on_the_relaxed_bare_face": "each element's outermost atom lies at a depth of 0.0 Å for Te, 1.2 Å for Si, 2.0 Å for Cu and 2.1 Å for Hg", "hse06_gap_eV": 0.69, "r2scan_rvv10_gap_without_spin_orbit_coupling_eV": 0.3, "spin_orbit_coupling_included": true, "bare_ionisation_energy_eV": 5.09, "bare_electron_affinity_eV": 4.39}, "film": {"formula": "Ba4Ta2O9", "space_group": "P6_3/m", "lattice_lengths_A": [6.069, 6.069, 16.417], "face": "(0001)", "cells_in_the_ending": 2, "outer_planes_before_relaxing": "Ba, O₆ at 1.8 Å, Ba₂ at 2.2 Å, Ta₂ at 2.6 Å", "on_the_relaxed_bare_face": "each element's outermost atom lies at a depth of 0.0 Å for Ba, 1.3 Å for O and 2.2 Å for Ta", "note": "The lattice lengths are the unstrained crystal's, and the bare levels the strained film's.", "hse06_gap_eV": 5.6, "r2scan_rvv10_gap_without_spin_orbit_coupling_eV": 4.56, "spin_orbit_coupling_included": true, "bare_ionisation_energy_eV": 4.52, "bare_electron_affinity_eV": -1.08}, "fit": "4 cells of Ba₄Ta₂O₉(0001) on 2 of Cu₂HgSiTe₄(103), with [11-20] along [010], in 133.6 Å² and 292 atoms; the film is strained by +3.8% and +0.9% in the plane and −2.5% along its normal", "values": {"valence_offset_eV": -1.7, "conduction_offset_eV": 3.21, "work_of_separation_J_per_m2": 0.61, "shortest_distance_across_A": 1.62, "interface_dipole_eV": -2.26, "alignment": "straddling (type I), with the lower conduction edge in Cu₂HgSiTe₄ and the higher valence edge in Cu₂HgSiTe₄"}, "standard_errors": {"work_of_separation_J_per_m2": 0.01, "valence_offset_eV": 0.03, "conduction_offset_eV": 0.03, "interface_dipole_eV": 0.05, "shortest_distance_across_A": 0.12}, "definitions": {"valence_offset_eV": "The film's valence edge less the substrate's.", "conduction_offset_eV": "The film's conduction edge less the substrate's.", "work_of_separation_J_per_m2": "The energy to part the interface into two relaxed slabs, with the film still strained.", "shortest_distance_across_A": "The shortest distance between an atom of the substrate and one of the film.", "interface_dipole_eV": "How far joining raises the film's levels against the substrate's, from where a common vacuum level puts them.", "standard_errors": "Rough allowances for tied endings, a field in a slab, charge in r²SCAN's bands or a semimetal's gap on the k-mesh. They aren't statistical, and leave out the method's own error."}, "search": ["the learned potential PET-MAD, with D3's dispersion, relaxed 64 placings of 2 pairs of endings, and has a work of separation of 0.65 J/m² for this one", "Cu₂HgSiTe₄ ends, before relaxing and in one cell of its face, in Te, Si at 0.6 Å, CuTe at 1.3 Å, Te at 1.8 Å", "Ba₄Ta₂O₉(0001) is made neutral by a partly filled outer plane, and ends, before relaxing and in 2 cells of its face, in Ba, O₆ at 1.8 Å, Ba₂ at 2.2 Å, Ta₂ at 2.6 Å"], "other_endings": ["in the same DFT with Cu₂HgSiTe₄ ending in Cu, Te at 0.4 Å, Hg at 0.8 Å, Te at 1.3 Å, which ranks 0.01 J/m² behind: valence offset −1.76 eV, conduction offset +3.14 eV, dipole −2.16 eV and work of separation 0.59 J/m², with a bare ionisation energy of 4.92 eV for Cu₂HgSiTe₄ and O–Cu nearest across (its joined cell's furthest atom, of Hg, moved 2.48 Å; less sure, for a rearranged joined cell and a rearranged bare slab)", "another pair of endings ties with the first, in this ranking or in the potential's alone, so its values could have come first"], "bonding": "shortest distance across 1.62 Å (O–Si, the film's atom first); contacts within 1.17 times their covalent radii and 0.7 Å of both atoms' shortest: O–Si 0.7 per nm² at 1.62 Å, Ba–Cu 1.5 per nm² at 3.31–4.05 Å, Ba–Te 6.0 per nm² at 3.33–3.99 Å", "structure": {"cell_A": [[6.121, 0.0, 0.0], [0.0, 21.825, 0.0], [0.0, 0.0, 60.48]], "symbols": "Cu Te Hg Te Cu Te Si Te Cu Te Hg Te Cu Te Si Te Cu Te Hg Te Cu Te Si Te Cu Te Hg Te Cu Te Si Te Cu Te Hg Te Cu Te Si Te Cu Te Hg Te Cu Te Si Te Cu Te Hg Te Cu Te Si Te Cu Te Hg Te Cu Te Si Te Cu Te Hg Te Cu Te Si Te Cu Te Hg Te Cu Te Si Te Cu Te Hg Te Cu Te Si Te Cu Te Hg Te Cu Te Si Te Cu Te Hg Te Cu Te Si Te Cu Te Hg Te Cu Te Si Te Ba O O O O O O Ba Ba Ta Ta Ba O O O Ba O O O Ta Ta Ba Ba O O O O O O Ba Ba O O O O O O Ba Ba Ta Ta Ba O O O Ba O O O Ta Ta Ba Ba O O O O O O Ba Ba O O O O O O Ba Ba Ta Ta Ba O O O Ba O O O Ta Ta Ba Ba O O O O O O Ba Ba O O O O O O Ba Ba Ta Ta Ba O O O Ba O O O Ta Ta Ba Ba O O O O O O Ba Ba O O O O O O Ba Ba Ta Ta Ba O O O Ba O O O Ta Ta Ba Ba O O O O O O Ba Ba O O O O O O Ba Ba Ta Ta Ba O O O Ba O O O Ta Ta Ba Ba O O O O O O Ba", "substrate_atoms": 112, "positions_from_the_learned_potential_A": [[3.16, 0.35, 7.62], [1.86, 9.79, 6.85], [0.48, 7.43, 7.94], [2.04, 5.28, 7.32], [0.48, 4.05, 8.74], [1.2, 1.51, 8.44], [3.1, 10.21, 8.99], [4.43, 8.1, 9.58], [2.83, 5.99, 9.65], [4.63, 4.17, 10.27], [3.06, 1.8, 10.6], [1.66, 10.47, 11.09], [6.1, 8.56, 11.46], [1.4, 6.44, 11.74], [0.0, 4.41, 12.31], [1.4, 2.37, 12.89], [0.0, 0.24, 13.13], [4.72, 9.24, 13.51], [3.06, 6.98, 13.96], [4.72, 4.72, 14.41], [3.06, 2.82, 14.79], [4.46, 0.69, 15.03], [0.0, 9.56, 15.62], [1.4, 7.52, 16.2], [0.0, 5.39, 16.44], [1.66, 3.48, 16.82], [0.0, 1.22, 17.27], [4.72, 9.88, 17.72], [3.06, 7.97, 18.1], [4.46, 5.84, 18.34], [3.06, 3.8, 18.92], [4.46, 1.75, 19.51], [6.12, 10.54, 19.75], [1.66, 8.63, 20.13], [0.0, 6.37, 20.58], [1.66, 4.11, 21.02], [0.0, 2.2, 21.4], [1.4, 0.08, 21.64], [3.06, 8.95, 22.23], [4.46, 6.9, 22.82], [3.06, 4.78, 23.06], [4.72, 2.87, 23.44], [2.92, 0.77, 23.98], [1.66, 9.19, 24.34], [6.06, 7.31, 24.82], [1.37, 5.18, 24.93], [6.03, 3.2, 25.57], [1.01, 0.96, 26.09], [2.98, 9.93, 26.41], [4.79, 8.16, 26.91], [3.12, 6.0, 27.12], [4.51, 3.51, 27.54], [3.21, 1.41, 27.19], [1.67, 10.07, 28.59], [0.04, 8.16, 29.18], [1.11, 5.93, 29.01], [0.1, 11.26, 7.62], [4.92, 20.7, 6.85], [3.54, 18.35, 7.94], [5.1, 16.2, 7.32], [3.54, 14.97, 8.74], [4.26, 12.42, 8.44], [0.04, 21.12, 8.99], [1.37, 19.01, 9.58], [5.89, 16.9, 9.65], [1.57, 15.08, 10.27], [0.0, 12.71, 10.6], [4.72, 21.38, 11.09], [3.04, 19.48, 11.46], [4.46, 17.36, 11.74], [3.06, 15.32, 12.31], [4.46, 13.28, 12.89], [3.06, 11.15, 13.13], [1.66, 20.15, 13.51], [0.0, 17.9, 13.96], [1.66, 15.64, 14.41], [0.0, 13.73, 14.79], [1.4, 11.6, 15.03], [3.06, 20.47, 15.62], [4.46, 18.43, 16.2], [3.06, 16.3, 16.44], [4.72, 14.39, 16.82], [3.06, 12.13, 17.27], [1.66, 20.79, 17.72], [0.0, 18.88, 18.1], [1.4, 16.75, 18.34], [6.12, 14.71, 18.92], [1.4, 12.67, 19.51], [3.06, 21.45, 19.75], [4.72, 19.54, 20.13], [3.06, 17.28, 20.58], [4.72, 15.03, 21.02], [3.06, 13.12, 21.4], [4.46, 10.99, 21.64], [6.12, 19.86, 22.23], [1.4, 17.82, 22.82], [6.12, 15.69, 23.06], [1.66, 13.78, 23.44], [0.08, 11.46, 23.86], [4.53, 20.22, 24.17], [3.03, 18.27, 24.99], [4.53, 16.14, 24.98], [3.21, 14.07, 25.43], [4.53, 11.97, 26.12], [5.56, 20.51, 26.5], [1.25, 18.73, 26.78], [0.01, 16.12, 27.55], [1.99, 14.18, 27.62], [0.83, 11.93, 27.05], [4.01, 21.23, 28.46], [3.71, 18.96, 27.34], [4.1, 17.19, 29.05], [3.1, 17.95, 53.63], [4.42, 8.49, 52.26], [1.09, 7.49, 52.36], [0.57, 10.39, 52.22], [1.49, 13.87, 52.17], [4.34, 13.17, 52.18], [3.52, 16.04, 52.25], [0.05, 15.98, 51.72], [3.12, 10.85, 51.85], [0.02, 8.82, 51.41], [3.11, 14.32, 51.4], [3.1, 17.93, 49.8], [1.51, 9.22, 49.93], [5.8, 7.29, 49.91], [5.04, 9.88, 49.93], [0.03, 12.5, 50.15], [4.59, 14.81, 49.88], [2.79, 12.79, 49.93], [1.97, 15.39, 49.88], [0.05, 8.81, 48.42], [3.11, 14.27, 48.42], [0.06, 16.1, 47.98], [3.12, 10.64, 47.98], [0.51, 10.43, 47.55], [4.5, 8.4, 47.61], [1.23, 7.59, 47.59], [3.57, 15.89, 47.55], [1.44, 13.86, 47.61], [4.29, 13.04, 47.59], [3.12, 17.91, 45.9], [0.06, 12.45, 45.9], [5.73, 14.47, 44.25], [1.73, 16.5, 44.2], [5.01, 17.32, 44.21], [2.67, 9.02, 44.25], [4.79, 11.04, 44.2], [1.95, 11.87, 44.21], [0.05, 8.81, 43.82], [3.11, 14.27, 43.82], [0.07, 16.09, 43.38], [3.13, 10.64, 43.38], [3.14, 17.89, 41.9], [4.71, 15.62, 41.9], [0.4, 17.61, 41.9], [1.2, 15.02, 41.9], [0.08, 12.43, 41.9], [1.65, 10.17, 41.9], [3.47, 12.16, 41.9], [4.26, 9.57, 41.9], [0.07, 16.09, 40.42], [3.13, 10.63, 40.42], [0.05, 8.81, 39.98], [3.11, 14.27, 39.98], [1.73, 16.5, 39.6], [5.01, 17.32, 39.58], [5.73, 14.46, 39.55], [4.79, 11.04, 39.6], [1.95, 11.86, 39.58], [2.67, 9.01, 39.55], [3.12, 17.91, 37.9], [0.06, 12.45, 37.9], [4.5, 8.4, 36.19], [1.23, 7.58, 36.2], [0.51, 10.43, 36.24], [1.44, 13.85, 36.19], [4.29, 13.04, 36.2], [3.57, 15.89, 36.24], [0.06, 16.09, 35.81], [3.12, 10.64, 35.81], [0.05, 8.84, 35.37], [3.11, 14.28, 35.36], [3.13, 18.02, 33.66], [1.55, 9.43, 33.99], [5.98, 7.38, 33.63], [5.02, 9.77, 33.81], [0.08, 12.6, 33.91], [4.55, 14.71, 33.9], [2.75, 12.74, 33.87], [1.96, 15.33, 33.91], [0.39, 8.97, 32.4], [3.06, 14.35, 32.4], [0.1, 16.42, 31.88], [3.26, 10.68, 32.0], [0.48, 10.77, 31.77], [5.48, 8.41, 30.64], [1.94, 8.24, 31.74], [3.6, 15.96, 31.65], [1.36, 14.02, 31.57], [4.16, 13.05, 31.5], [6.08, 12.7, 30.05], [3.1, 7.04, 53.63], [4.42, 19.4, 52.26], [1.09, 18.4, 52.36], [0.57, 21.3, 52.22], [1.49, 2.96, 52.17], [4.34, 2.26, 52.18], [3.52, 5.13, 52.25], [0.05, 5.07, 51.72], [3.12, 21.76, 51.85], [0.02, 19.74, 51.41], [3.11, 3.41, 51.4], [3.1, 7.01, 49.8], [1.51, 20.13, 49.93], [5.8, 18.2, 49.91], [5.04, 20.79, 49.93], [0.03, 1.59, 50.15], [4.59, 3.89, 49.88], [2.79, 1.88, 49.93], [1.97, 4.48, 49.88], [0.05, 19.73, 48.42], [3.11, 3.36, 48.42], [0.06, 5.18, 47.98], [3.12, 21.55, 47.98], [0.51, 21.35, 47.55], [4.5, 19.31, 47.61], [1.23, 18.5, 47.59], [3.57, 4.98, 47.55], [1.44, 2.94, 47.61], [4.29, 2.13, 47.59], [3.12, 7.0, 45.9], [0.06, 1.54, 45.9], [5.73, 3.56, 44.25], [1.73, 5.59, 44.2], [5.01, 6.41, 44.21], [2.67, 19.93, 44.25], [4.79, 0.13, 44.2], [1.95, 0.95, 44.21], [0.05, 19.72, 43.82], [3.11, 3.36, 43.82], [0.07, 5.18, 43.38], [3.13, 21.55, 43.38], [3.14, 6.97, 41.9], [4.71, 4.71, 41.9], [0.4, 6.7, 41.9], [1.2, 4.11, 41.9], [0.08, 1.52, 41.9], [1.65, 21.08, 41.9], [3.47, 1.24, 41.9], [4.26, 20.48, 41.9], [0.07, 5.18, 40.42], [3.13, 21.55, 40.42], [0.05, 19.72, 39.98], [3.11, 3.35, 39.98], [1.73, 5.58, 39.6], [5.01, 6.41, 39.58], [5.73, 3.55, 39.55], [4.79, 0.13, 39.6], [1.95, 0.95, 39.58], [2.67, 19.92, 39.55], [3.12, 6.99, 37.9], [0.06, 1.54, 37.9], [4.5, 19.31, 36.19], [1.23, 18.5, 36.2], [0.51, 21.35, 36.24], [1.44, 2.94, 36.19], [4.29, 2.13, 36.2], [3.57, 4.98, 36.24], [0.06, 5.18, 35.81], [3.12, 21.55, 35.81], [0.05, 19.72, 35.37], [3.11, 3.35, 35.36], [3.14, 6.93, 33.77], [1.56, 20.3, 33.93], [5.89, 18.27, 33.88], [5.06, 20.87, 33.94], [0.08, 1.53, 33.9], [4.64, 3.83, 33.95], [2.82, 1.88, 33.86], [1.99, 4.45, 33.91], [0.13, 19.85, 32.39], [3.21, 3.38, 32.38], [0.1, 5.14, 32.06], [3.21, 21.5, 32.0], [0.53, 21.56, 31.6], [4.6, 19.37, 31.67], [1.35, 18.68, 31.64], [3.65, 5.07, 31.74], [1.56, 2.97, 31.52], [4.46, 2.22, 31.53], [0.26, 1.58, 29.91]], "relaxed_positions_A": [[3.16, 0.35, 7.62], [1.86, 9.79, 6.85], [0.48, 7.43, 7.94], [2.04, 5.28, 7.32], [0.48, 4.05, 8.74], [1.2, 1.51, 8.44], [3.1, 10.21, 8.99], [4.43, 8.1, 9.58], [2.83, 5.99, 9.65], [4.63, 4.17, 10.27], [3.06, 1.8, 10.6], [1.66, 10.47, 11.09], [6.1, 8.56, 11.46], [1.4, 6.44, 11.74], [0.0, 4.41, 12.31], [1.4, 2.37, 12.89], [0.0, 0.24, 13.13], [4.72, 9.24, 13.51], [3.06, 6.98, 13.96], [4.72, 4.72, 14.41], [3.06, 2.82, 14.79], [4.46, 0.69, 15.03], [0.0, 9.56, 15.62], [1.4, 7.52, 16.2], [0.0, 5.39, 16.44], [1.66, 3.48, 16.82], [0.0, 1.22, 17.27], [4.72, 9.88, 17.72], [3.06, 7.97, 18.1], [4.46, 5.84, 18.34], [3.06, 3.8, 18.92], [4.46, 1.75, 19.51], [6.12, 10.54, 19.75], [1.66, 8.63, 20.13], [0.0, 6.37, 20.58], [1.66, 4.11, 21.02], [0.0, 2.2, 21.4], [1.4, 0.08, 21.64], [3.06, 8.95, 22.23], [4.46, 6.9, 22.82], [3.06, 4.78, 23.06], [4.72, 2.87, 23.44], [2.98, 0.75, 23.92], [1.65, 9.21, 24.33], [6.07, 7.32, 24.8], [1.4, 5.23, 24.94], [6.04, 3.26, 25.57], [1.18, 1.11, 26.09], [2.98, 9.93, 26.37], [4.84, 8.21, 26.88], [3.15, 6.08, 27.16], [4.55, 3.56, 27.56], [3.37, 1.39, 27.21], [1.71, 10.1, 28.56], [0.09, 8.19, 29.18], [1.14, 5.96, 29.02], [0.1, 11.26, 7.62], [4.92, 20.7, 6.85], [3.54, 18.35, 7.94], [5.1, 16.2, 7.32], [3.54, 14.97, 8.74], [4.26, 12.42, 8.44], [0.04, 21.12, 8.99], [1.37, 19.01, 9.58], [5.89, 16.9, 9.65], [1.57, 15.08, 10.27], [0.0, 12.71, 10.6], [4.72, 21.38, 11.09], [3.04, 19.48, 11.46], [4.46, 17.36, 11.74], [3.06, 15.32, 12.31], [4.46, 13.28, 12.89], [3.06, 11.15, 13.13], [1.66, 20.15, 13.51], [0.0, 17.9, 13.96], [1.66, 15.64, 14.41], [0.0, 13.73, 14.79], [1.4, 11.6, 15.03], [3.06, 20.47, 15.62], [4.46, 18.43, 16.2], [3.06, 16.3, 16.44], [4.72, 14.39, 16.82], [3.06, 12.13, 17.27], [1.66, 20.79, 17.72], [0.0, 18.88, 18.1], [1.4, 16.75, 18.34], [6.12, 14.71, 18.92], [1.4, 12.67, 19.51], [3.06, 21.45, 19.75], [4.72, 19.54, 20.13], [3.06, 17.28, 20.58], [4.72, 15.03, 21.02], [3.06, 13.12, 21.4], [4.46, 10.99, 21.64], [6.12, 19.86, 22.23], [1.4, 17.82, 22.82], [6.12, 15.69, 23.06], [1.66, 13.78, 23.44], [0.06, 11.47, 23.87], [4.56, 20.21, 24.23], [2.94, 18.3, 25.01], [4.48, 16.16, 24.94], [3.18, 14.06, 25.43], [4.51, 11.98, 26.14], [5.86, 20.87, 26.35], [1.05, 18.71, 26.73], [-0.22, 16.01, 27.49], [1.88, 14.18, 27.58], [0.83, 11.89, 26.96], [4.15, 21.09, 28.27], [3.38, 18.84, 27.48], [3.98, 17.12, 29.16], [3.11, 17.94, 53.61], [4.44, 8.48, 52.24], [1.1, 7.48, 52.33], [0.58, 10.38, 52.2], [1.5, 13.86, 52.15], [4.35, 13.17, 52.16], [3.54, 16.03, 52.23], [0.07, 15.97, 51.7], [3.13, 10.84, 51.83], [0.04, 8.82, 51.39], [3.13, 14.31, 51.38], [3.11, 17.92, 49.78], [1.52, 9.21, 49.91], [5.81, 7.28, 49.89], [5.05, 9.87, 49.91], [0.04, 12.49, 50.12], [4.61, 14.8, 49.86], [2.8, 12.78, 49.91], [1.99, 15.38, 49.85], [0.06, 8.8, 48.4], [3.12, 14.26, 48.4], [0.08, 16.09, 47.96], [3.14, 10.63, 47.96], [0.52, 10.42, 47.53], [4.52, 8.39, 47.59], [1.24, 7.58, 47.57], [3.58, 15.88, 47.53], [1.46, 13.85, 47.59], [4.3, 13.03, 47.57], [3.13, 17.9, 45.88], [0.07, 12.44, 45.88], [5.74, 14.46, 44.23], [1.75, 16.49, 44.18], [5.03, 17.31, 44.19], [2.68, 9.01, 44.23], [4.81, 11.03, 44.18], [1.96, 11.86, 44.19], [0.07, 8.8, 43.8], [3.13, 14.26, 43.8], [0.08, 16.08, 43.36], [3.14, 10.63, 43.36], [3.15, 17.88, 41.88], [4.72, 15.61, 41.88], [0.42, 17.6, 41.88], [1.21, 15.01, 41.88], [0.09, 12.42, 41.88], [1.66, 10.16, 41.88], [3.48, 12.15, 41.88], [4.27, 9.56, 41.88], [0.08, 16.08, 40.4], [3.14, 10.62, 40.4], [0.07, 8.8, 39.95], [3.13, 14.26, 39.95], [1.74, 16.49, 39.57], [5.02, 17.31, 39.56], [5.74, 14.46, 39.53], [4.8, 11.03, 39.57], [1.96, 11.85, 39.56], [2.68, 9.0, 39.53], [3.13, 17.9, 37.87], [0.07, 12.44, 37.87], [4.52, 8.39, 36.16], [1.24, 7.58, 36.18], [0.52, 10.42, 36.22], [1.46, 13.85, 36.16], [4.3, 13.03, 36.18], [3.58, 15.88, 36.22], [0.08, 16.09, 35.79], [3.14, 10.63, 35.79], [0.06, 8.83, 35.35], [3.13, 14.27, 35.35], [3.15, 18.03, 33.67], [1.58, 9.43, 33.97], [6.0, 7.38, 33.62], [5.05, 9.77, 33.8], [0.09, 12.57, 33.93], [4.58, 14.71, 33.87], [2.76, 12.75, 33.85], [1.99, 15.34, 33.88], [0.42, 8.98, 32.4], [3.09, 14.34, 32.39], [0.14, 16.39, 31.93], [3.27, 10.66, 32.0], [0.5, 10.78, 31.77], [5.49, 8.45, 30.61], [1.95, 8.24, 31.71], [3.65, 15.94, 31.59], [1.39, 14.02, 31.56], [4.17, 13.04, 31.49], [6.1, 12.67, 30.07], [3.11, 7.03, 53.61], [4.44, 19.39, 52.24], [1.1, 18.39, 52.33], [0.58, 21.29, 52.2], [1.5, 2.95, 52.15], [4.35, 2.25, 52.16], [3.54, 5.12, 52.23], [0.07, 5.06, 51.7], [3.13, 21.75, 51.83], [0.04, 19.73, 51.39], [3.13, 3.4, 51.38], [3.11, 7.01, 49.78], [1.52, 20.12, 49.91], [5.81, 18.19, 49.89], [5.05, 20.78, 49.91], [0.04, 1.58, 50.12], [4.61, 3.88, 49.86], [2.8, 1.87, 49.91], [1.99, 4.47, 49.85], [0.06, 19.72, 48.4], [3.12, 3.35, 48.4], [0.08, 5.17, 47.96], [3.14, 21.54, 47.96], [0.52, 21.34, 47.53], [4.52, 19.3, 47.59], [1.24, 18.49, 47.57], [3.58, 4.97, 47.53], [1.46, 2.94, 47.59], [4.3, 2.12, 47.57], [3.13, 6.99, 45.88], [0.07, 1.53, 45.88], [5.74, 3.55, 44.23], [1.75, 5.58, 44.18], [5.03, 6.4, 44.19], [2.68, 19.92, 44.23], [4.81, 0.12, 44.18], [1.96, 0.94, 44.19], [0.07, 19.71, 43.8], [3.13, 3.35, 43.8], [0.08, 5.17, 43.36], [3.14, 21.54, 43.36], [3.15, 6.97, 41.88], [4.72, 4.7, 41.88], [0.42, 6.69, 41.88], [1.21, 4.1, 41.88], [0.09, 1.51, 41.88], [1.66, 21.07, 41.88], [3.48, 1.24, 41.88], [4.27, 20.47, 41.88], [0.08, 5.17, 40.4], [3.14, 21.54, 40.4], [0.07, 19.71, 39.95], [3.13, 3.34, 39.95], [1.74, 5.57, 39.57], [5.02, 6.4, 39.56], [5.74, 3.54, 39.53], [4.8, 0.12, 39.57], [1.96, 0.94, 39.56], [2.68, 19.91, 39.53], [3.13, 6.98, 37.87], [0.07, 1.53, 37.87], [4.52, 19.3, 36.16], [1.24, 18.49, 36.18], [0.52, 21.34, 36.22], [1.46, 2.93, 36.16], [4.3, 2.12, 36.18], [3.58, 4.97, 36.22], [0.08, 5.17, 35.79], [3.14, 21.54, 35.79], [0.06, 19.71, 35.36], [3.13, 3.34, 35.35], [3.13, 6.91, 33.77], [1.57, 20.28, 33.9], [5.9, 18.25, 33.86], [5.07, 20.85, 33.91], [0.09, 1.51, 33.92], [4.65, 3.81, 33.92], [2.83, 1.86, 33.85], [2.0, 4.43, 33.89], [0.13, 19.83, 32.38], [3.2, 3.36, 32.38], [0.08, 5.12, 32.06], [3.22, 21.49, 31.98], [0.52, 21.54, 31.57], [4.6, 19.35, 31.65], [1.36, 18.66, 31.6], [3.64, 5.05, 31.72], [1.54, 2.95, 31.52], [4.43, 2.19, 31.5], [0.24, 1.58, 29.93]], "largest_force_eV_per_A": 0.037}, "notes_on_the_results": {"warnings": ["Ba₄Ta₂O₉'s bare levels, and so the dipole, are those of its partly filled plane, and may be far from a real surface's. So may the line-up, where the crystals hardly bond.", "The joined cell has rearranged, moving an atom of Cu in Cu₂HgSiTe₄ by 1.5 Å and an atom of O in Ba₄Ta₂O₉ by 1.4 Å, and another search could end elsewhere."]}, "run_times": ["structure search with the learned potential PET-MAD and D3 (292 atoms): 735 s on 16 vCPUs (Intel Xeon).", "r²SCAN+rVV10 potentials and edges of a bulk crystal in our DFT code, 2 runs (8 to 30 atoms): 9 to 10 s each on 16 vCPUs (AMD EPYC).", "HSE06 band edges of a bulk crystal in our DFT code (8 atoms): 24 s on 16 vCPUs (AMD EPYC).", "HSE06 band edges of a bulk crystal in our DFT code (30 atoms): 21 s on 60 vCPUs (AMD EPYC).", "r²SCAN+rVV10 relaxation of a slab in our DFT code, 4 runs (292 atoms): 3,036 to 5,296 s each on 60 vCPUs (Intel Xeon).", "r²SCAN+rVV10 single point of a slab in our DFT code, 2 runs (292 atoms): 1,478 to 2,069 s each on 60 vCPUs (Intel Xeon).", "r²SCAN+rVV10 relaxation of a slab in our DFT code, 3 runs (112 to 180 atoms): 454 to 662 s each on 16 vCPUs (Intel Xeon).", "r²SCAN+rVV10 single point of a slab in our DFT code, 3 runs (112 to 180 atoms): 252 to 385 s each on 16 vCPUs (Intel Xeon)."]}